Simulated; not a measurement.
{"material": "I4₁/amd YSi₂(001) on P-3m1 Nd₂O₂Se(01-11)", "family": "metals on semiconductors and insulators", "design": {"substrate": "Nd2O2Se", "film": "YSi2", "fit": 1}, "method": "One abrupt interface between two stoichiometric slabs in vacuum, at 0 K, with the film strained to the substrate. Indices are on the axes of each space group's standard setting. Each crystal was relaxed beforehand in r²SCAN+rVV10 in VASP. The learned potential PET-MAD ranked its faces and endings, and with D3 chose the arrangement, and but for magnetic metals and some other magnets set the film's thinning and inner displacements and each slab's far face, which DFT holds as they are. r²SCAN+rVV10 in our DFT code (PAW, 480 eV, dipole correction) relaxed up to 6 Å on each side of the interface, and the same atoms of each slab alone, for up to three pairs of endings. The values are those of the pair with the highest work of separation less the cost of its two cuts, which is the potential's less what the bare slabs gain in DFT. Band edges are those of the unstrained bulk crystals in HSE06, plus any spin–orbit shift from r²SCAN in VASP, lined up by the atoms' potentials in each slab's middle, and followed to the interface along any field there.", "check_against_measurements": {"summary": "The barriers were compared with published measurements on 249 pairs, whatever face was measured and with a pair's two barriers related by its measured gap, and were 0.45 eV off for electrons and 0.53 for holes (root mean square), with the largest misses on wide gaps. Their differences between two substrates under one metal beat predicting none, though for electrons only narrowly without the gaps of over 5 eV, but those between two metals on one substrate didn't: they were 0.44 eV off against 0.38, though 70% of those measured at 0.2 eV or more had the right sign. The works were compared with those of 62 pairs, mostly from liquid drops on ceramics or glass and then raised by 28% (the median by which the solid metals' calculated surface energies exceed their liquids' measured surface tensions), and were 0.76 J/m² too high on average, most of all on nitrides, SiC and diamond, and their differences were worse than predicting none (1.04 against 0.54 J/m²). The dipole is unchecked. Where two metals' barriers were calculated to differ by 0.65 eV or more, the measured difference was typically a third of that, so a ranking of metals is the calculation's, and may not hold in real contacts. The 25 electron barriers that were calculated at 0.6 eV or less, with 1.5 eV or more for holes, were 0.5 eV too low on average. About a fifth of the library was added after this comparison: most of its magnets, ordered alloys and semimetals, every crystal of over 24 atoms, and those with Pr, Nd or a noble gas. Eleven electron barriers with those metals, seven of them Cr's, were then 0.77 eV off, or 0.43 without Cr on BN, which was 2.2 eV too low. Three more were stopped unfinished.", "properties": {"electron barrier": {"bar": "missed, with an error in a change of substrate of 0.63 eV, against a bar of 0.40 and 1.31 for predicting no change", "least_change_taken_as_resolved": "0.65 eV"}, "hole barrier": {"bar": "missed, with an error in a change of substrate of 0.80 eV, against a bar of 0.40 and 1.71 for predicting no change", "least_change_taken_as_resolved": "0.8 eV"}}, "failed": {"a barrier's change between two metals on one substrate": "an error of 0.44 eV, against a bar of 0.40 and 0.38 for predicting no change", "work of separation": "an error in a change of 1.04 J/m², against a bar of 0.45 and 0.54 for predicting no change"}}, "known_limit": "Against measurements of liquid metals on crystals with a gap, this method's works of separation did worse than predicting no change. They are those of ideal, clean faces, and can be many times the measured ones, above all on diamond, SiC and nitrides.", "warnings": ["The 4f electrons of Nd are held in the core, as for a trivalent atom, by pslibrary's PAW files with an added f projector that was set by agreement with VASP.", "In real Nd₂O₂Se, 4f levels can lie inside this gap, which may then be narrower, and neither code has them.", "Nothing tests how far the two crystals would react in time, or whether this interface could be grown. Other faces, endings or oxygen contents can give very different values."], "caution": "Some of these results are doubtful; see the notes after them.", "substrate": {"formula": "Nd2O2Se", "space_group": "P-3m1", "lattice_lengths_A": [3.991, 3.991, 7.023], "face": "(01-11)", "cells_in_the_ending": 1, "outer_planes_before_relaxing": "O, Nd₂Se at 0.9 Å, O at 1.8 Å", "on_the_relaxed_bare_face": "each element's outermost atom lies at a depth of 0.0 Å for O, 0.5 Å for Se and 0.6 Å for Nd", "hse06_gap_eV": 2.98, "r2scan_rvv10_gap_without_spin_orbit_coupling_eV": 2.46, "spin_orbit_coupling_included": true, "bare_ionisation_energy_eV": 5.23, "bare_electron_affinity_eV": 2.24}, "film": {"formula": "YSi2", "space_group": "I4_1/amd", "lattice_lengths_A": [3.953, 3.953, 14.593], "face": "(001)", "cells_in_the_ending": 1, "outer_planes_before_relaxing": "Si, Y at 1.2 Å, Si at 2.4 Å", "on_the_relaxed_bare_face": "each element's outermost atom lies at a depth of 0.0 Å for Si and 1.1 Å for Y", "note": "The lattice lengths are the unstrained crystal's, and the bare levels the strained film's.", "bare_work_function_eV": 4.51}, "fit": "4 cells of YSi₂(001) on 2 of Nd₂O₂Se(01-11), with [010] along [2-1-10], in 62.5 Å² and 108 atoms; the film is strained by +1.0% and −1.0% in the plane and +0.2% along its normal", "values": {"electron_barrier_eV": 0.93, "hole_barrier_eV": 2.05, "work_of_separation_J_per_m2": 0.96, "shortest_distance_across_A": 1.72, "interface_dipole_eV": 1.33}, "standard_errors": {}, "definitions": {"electron_barrier_eV": "The substrate's conduction edge less the Fermi level.", "hole_barrier_eV": "The Fermi level less the substrate's valence edge.", "work_of_separation_J_per_m2": "The energy to part the interface into two relaxed slabs, with the film still strained.", "shortest_distance_across_A": "The shortest distance between an atom of the substrate and one of the film.", "interface_dipole_eV": "How far joining raises the film's levels against the substrate's, from where a common vacuum level puts them."}, "search": ["the learned potential PET-MAD, with D3's dispersion, relaxed 32 placings, and has a work of separation of 0.93 J/m² for this one", "Nd₂O₂Se ends, before relaxing and in one cell of its face, in O, Nd₂Se at 0.9 Å, O at 1.8 Å", "YSi₂ ends, before relaxing and in one cell of its face, in Si, Y at 1.2 Å, Si at 2.4 Å", "the potential has no spin, and was given La in place of Nd"], "other_endings": [], "bonding": "shortest distance across 1.72 Å (Si–O, the film's atom first); contacts within 1.17 times their covalent radii and 0.7 Å of both atoms' shortest: Si–O 1.6 per nm² at 1.72 Å, Y–O 1.6 per nm² at 2.19 Å, Si–Nd 6.4 per nm² at 3.05–3.46 Å", "structure": {"cell_A": [[3.991, 0.0, 0.0], [0.0, 15.655, 0.0], [0.0, 0.0, 46.08]], "symbols": "O Nd Se Nd O O Nd Se Nd O O Nd Se Nd O O Nd Se Nd O O Nd Se Nd O O Nd Se Nd O O Nd Se Nd O O Nd Se Nd O O Nd Se Nd O O Nd Se Nd O O Nd Se Nd O O Nd Se Nd O Si Y Si Si Y Si Si Y Si Si Y Si Si Y Si Si Y Si Si Y Si Si Y Si Si Y Si Si Y Si Si Y Si Si Y Si Si Y Si Si Y Si Si Y Si Si Y Si", "substrate_atoms": 60, "positions_from_the_learned_potential_A": [[3.99, 3.27, 6.82], [1.99, 2.2, 7.39], [1.99, 7.62, 7.33], [3.99, 5.34, 7.78], [1.99, 4.31, 8.58], [1.99, 1.68, 9.76], [3.99, 0.61, 10.54], [3.99, 6.13, 10.72], [1.99, 3.81, 10.9], [0.0, 2.73, 11.68], [3.99, 0.13, 12.97], [0.0, 6.9, 13.74], [2.0, 4.58, 13.88], [3.99, 2.25, 14.02], [2.0, 1.2, 14.78], [3.99, 6.43, 16.07], [2.0, 5.38, 16.84], [0.0, 3.05, 16.98], [2.0, 0.73, 17.12], [2.0, 7.5, 17.89], [2.0, 4.92, 19.26], [3.99, 3.83, 20.03], [2.0, 1.54, 20.24], [2.0, 7.04, 20.3], [0.0, 5.97, 21.12], [0.0, 3.37, 22.47], [1.99, 2.31, 23.3], [3.99, 15.64, 23.42], [0.0, 5.52, 23.48], [2.0, 4.45, 24.37], [1.99, 11.1, 6.82], [3.99, 10.03, 7.39], [3.99, 15.45, 7.33], [1.99, 13.17, 7.78], [3.99, 12.14, 8.58], [3.99, 9.51, 9.76], [1.99, 8.44, 10.54], [1.99, 13.96, 10.72], [3.99, 11.63, 10.9], [2.0, 10.55, 11.68], [2.0, 7.95, 12.97], [2.0, 14.73, 13.74], [0.0, 12.4, 13.88], [2.0, 10.08, 14.02], [0.0, 9.03, 14.78], [2.0, 14.26, 16.07], [0.0, 13.2, 16.84], [2.0, 10.88, 16.98], [3.99, 8.55, 17.12], [0.0, 15.33, 17.89], [0.0, 12.75, 19.23], [1.99, 11.67, 19.97], [3.99, 9.35, 20.17], [0.0, 14.9, 20.28], [2.0, 13.82, 21.06], [1.99, 11.2, 22.37], [3.99, 10.08, 23.11], [2.0, 7.84, 23.41], [1.99, 13.41, 23.37], [3.99, 12.31, 24.06], [2.0, 14.09, 39.26], [0.01, 12.14, 38.16], [2.0, 14.1, 36.98], [2.0, 12.14, 35.71], [0.0, 14.1, 34.53], [2.0, 12.14, 33.4], [0.0, 12.14, 32.17], [2.0, 14.12, 31.05], [0.0, 12.25, 29.87], [3.99, 14.14, 28.45], [2.0, 12.12, 27.74], [0.0, 10.24, 26.42], [2.0, 10.18, 39.26], [0.01, 8.23, 38.16], [2.0, 10.18, 36.98], [2.0, 8.23, 35.71], [0.0, 10.18, 34.53], [2.0, 8.23, 33.4], [0.0, 8.23, 32.17], [2.0, 10.2, 31.06], [0.01, 8.17, 29.86], [3.99, 10.2, 28.73], [2.0, 8.26, 27.49], [0.0, 6.45, 26.41], [2.0, 6.27, 39.26], [0.01, 4.31, 38.16], [2.0, 6.27, 36.98], [2.0, 4.31, 35.71], [0.0, 6.27, 34.53], [2.0, 4.32, 33.4], [0.0, 4.32, 32.17], [2.0, 6.25, 31.06], [0.01, 4.25, 29.87], [3.99, 6.18, 28.64], [2.0, 4.3, 26.53], [0.0, 2.07, 26.18], [2.0, 2.35, 39.26], [0.01, 0.4, 38.16], [2.0, 2.36, 36.98], [2.0, 0.4, 35.71], [0.0, 2.36, 34.53], [2.0, 0.4, 33.4], [0.0, 0.4, 32.17], [2.0, 2.34, 31.04], [0.0, 0.41, 29.81], [3.99, 2.39, 28.49], [2.0, 0.38, 27.48], [0.0, 12.56, 25.76]], "relaxed_positions_A": [[3.99, 3.27, 6.82], [1.99, 2.2, 7.39], [1.99, 7.62, 7.33], [3.99, 5.34, 7.78], [1.99, 4.31, 8.58], [1.99, 1.68, 9.76], [3.99, 0.61, 10.54], [3.99, 6.13, 10.72], [1.99, 3.81, 10.9], [0.0, 2.73, 11.68], [3.99, 0.13, 12.97], [0.0, 6.9, 13.74], [2.0, 4.58, 13.88], [3.99, 2.25, 14.02], [2.0, 1.2, 14.78], [3.99, 6.43, 16.07], [2.0, 5.38, 16.84], [0.0, 3.05, 16.98], [2.0, 0.73, 17.12], [2.0, 7.5, 17.89], [2.0, 4.89, 19.17], [3.99, 3.83, 19.96], [2.0, 1.52, 20.14], [2.0, 7.01, 20.24], [0.0, 5.95, 20.98], [0.0, 3.35, 22.3], [2.0, 2.31, 23.16], [3.99, 15.62, 23.25], [0.0, 5.47, 23.32], [2.0, 4.45, 24.14], [1.99, 11.1, 6.82], [3.99, 10.03, 7.39], [3.99, 15.45, 7.33], [1.99, 13.17, 7.78], [3.99, 12.14, 8.58], [3.99, 9.51, 9.76], [1.99, 8.44, 10.54], [1.99, 13.96, 10.72], [3.99, 11.63, 10.9], [2.0, 10.55, 11.68], [2.0, 7.95, 12.97], [2.0, 14.73, 13.74], [0.0, 12.4, 13.88], [2.0, 10.08, 14.02], [0.0, 9.03, 14.78], [2.0, 14.26, 16.07], [0.0, 13.2, 16.84], [2.0, 10.88, 16.98], [3.99, 8.55, 17.12], [0.0, 15.33, 17.89], [0.0, 12.73, 19.16], [2.0, 11.67, 19.91], [3.99, 9.35, 20.07], [0.0, 14.88, 20.21], [2.0, 13.81, 20.92], [2.0, 11.18, 22.22], [3.99, 10.07, 22.96], [2.0, 7.81, 23.21], [2.0, 13.38, 23.19], [3.99, 12.32, 23.82], [2.0, 14.19, 39.06], [0.01, 12.23, 37.95], [2.0, 14.19, 36.77], [2.0, 12.23, 35.51], [0.0, 14.19, 34.33], [2.0, 12.23, 33.2], [0.0, 12.23, 31.97], [2.0, 14.2, 30.81], [0.0, 12.3, 29.65], [3.99, 14.2, 28.24], [2.0, 12.15, 27.49], [0.0, 10.21, 26.16], [2.0, 10.27, 39.06], [0.01, 8.32, 37.95], [2.0, 10.28, 36.77], [2.0, 8.32, 35.51], [0.0, 10.28, 34.33], [2.0, 8.32, 33.2], [0.0, 8.32, 31.97], [2.0, 10.28, 30.83], [0.0, 8.25, 29.62], [3.99, 10.25, 28.47], [2.0, 8.27, 27.31], [0.0, 6.48, 26.2], [2.0, 6.36, 39.06], [0.01, 4.4, 37.95], [2.0, 6.36, 36.77], [2.0, 4.4, 35.51], [0.0, 6.36, 34.33], [2.0, 4.41, 33.2], [0.0, 4.41, 31.97], [2.0, 6.35, 30.84], [0.0, 4.32, 29.66], [3.99, 6.23, 28.43], [2.0, 4.33, 26.33], [0.0, 2.12, 25.98], [2.0, 2.44, 39.06], [0.01, 0.49, 37.95], [2.0, 2.45, 36.77], [2.0, 0.49, 35.51], [0.0, 2.45, 34.33], [2.0, 0.49, 33.2], [0.0, 0.49, 31.97], [2.0, 2.42, 30.82], [0.0, 0.48, 29.61], [3.99, 2.46, 28.29], [2.0, 0.48, 27.38], [0.0, 12.51, 25.53]], "largest_force_eV_per_A": 0.011}, "notes_on_the_results": {"warnings": ["The joined cell has rearranged, moving an atom of Si in YSi₂ by 1.7 Å, and another search could end elsewhere."]}, "run_times": ["structure search with the learned potential PET-MAD and D3 (108 atoms): 182 s on 16 vCPUs (AMD EPYC).", "r²SCAN+rVV10 potentials and edges of a bulk crystal in our DFT code (5 atoms): 5 s on 16 vCPUs (AMD EPYC).", "HSE06 band edges of a bulk crystal in our DFT code (5 atoms): 28 s on 16 vCPUs (AMD EPYC).", "r²SCAN+rVV10 relaxation of a slab in our DFT code, 3 runs (48 to 108 atoms): 45 to 411 s each on 16 vCPUs (AMD EPYC).", "r²SCAN+rVV10 single point of a slab in our DFT code, 3 runs (48 to 108 atoms): 28 to 327 s each on 16 vCPUs (AMD EPYC, Intel Xeon)."]}